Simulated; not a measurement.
{"material": "I4/m Ba₂CaWO₆(110) on P6₃mc InN(11-20)", "family": "junctions of semiconductors and insulators", "design": {"substrate": "InN", "film": "Ba2CaWO6", "fit": 1}, "method": "One abrupt interface between two stoichiometric slabs in vacuum, at 0 K, with the film strained to the substrate. Indices are on the axes of each space group's standard setting. Each crystal was relaxed beforehand in r²SCAN+rVV10 in VASP. The learned potential PET-MAD ranked its faces and endings, and with D3 chose the arrangement, and but for magnetic metals and some other magnets set the film's thinning and inner displacements and each slab's far face, which DFT holds as they are. r²SCAN+rVV10 in our DFT code (PAW, 480 eV, dipole correction) relaxed up to 6 Å on each side of the interface, and the same atoms of each slab alone, for up to three pairs of endings. The values are those of the pair with the highest work of separation less the cost of its two cuts, which is the potential's less what the bare slabs gain in DFT. Band edges are those of the unstrained bulk crystals in HSE06, plus any spin–orbit shift from r²SCAN in VASP, lined up by the atoms' potentials in each slab's middle, and followed to the interface along any field there.", "check_against_measurements": {"summary": "The valence offsets were compared with published measurements on 103 pairs, whatever face was measured, and the conduction offsets on 40, many of them derived from measured gaps. They were 0.91 and 0.93 eV off (root mean square). Half of the valence offsets were within 0.38 eV, but 19 missed by over 1 eV, and the worst by 3.9 eV. Sorted afterwards, those with a face that is said to be made neutral by a partly filled plane, or with a warning of a field, did no better than predicting no change, and those with a gap of over 6 eV were about 1.2 eV off. The work and the dipole are unchecked. About a fifth of the library was added after this comparison: most of its magnets, ordered alloys and semimetals, every crystal of over 24 atoms, and those with Pr, Nd or a noble gas.", "properties": {"valence offset": {"bar": "missed, with a mean error in a change of 0.92 eV, against a bar of 0.35 and 1.76 for predicting no change", "least_change_taken_as_resolved": "0.95 eV"}, "conduction offset": {"bar": "missed, with a mean error in a change of 0.70 eV, against a bar of 0.35 and 1.42 for predicting no change", "least_change_taken_as_resolved": "0.95 eV"}}}, "known_limit": "Our DFT code often warns that a k-mesh, which is shifted off Γ, lacks the crystal's symmetry. For 107 bulk crystals with that warning, the HSE06 gaps were within 0.1 eV of VASP's. Its effect on the slabs is untested.", "warnings": ["Nothing tests how far the two crystals would react in time, or whether this interface could be grown. Other faces, endings or oxygen contents can give very different values."], "caution": "Some of these results are doubtful; see the notes after them.", "substrate": {"formula": "InN", "space_group": "P6_3mc", "lattice_lengths_A": [3.54, 3.54, 5.723], "face": "(11-20)", "cells_in_the_ending": 1, "outer_planes_before_relaxing": "In₂N₂, In₂N₂ at 1.8 Å", "on_the_relaxed_bare_face": "each element's outermost atom lies at a depth of 0.0 Å for N and 0.2 Å for In", "hse06_gap_eV": 0.68, "r2scan_rvv10_gap_without_spin_orbit_coupling_eV": 0.04, "spin_orbit_coupling_included": true, "bare_ionisation_energy_eV": 5.96, "bare_electron_affinity_eV": 5.27}, "film": {"formula": "Ba2CaWO6", "space_group": "I4/m", "lattice_lengths_A": [5.925, 5.925, 8.382], "face": "(110)", "cells_in_the_ending": 1, "outer_planes_before_relaxing": "Ba₂O, O at 0.3 Å, CaWO₄ at 2.3 Å", "on_the_relaxed_bare_face": "each element's outermost atom lies at a depth of 0.0 Å for O, 0.3 Å for Ba, 2.2 Å for Ca and 2.3 Å for W", "note": "The lattice lengths are the unstrained crystal's, and the bare levels the strained film's.", "hse06_gap_eV": 4.25, "r2scan_rvv10_gap_without_spin_orbit_coupling_eV": 3.27, "spin_orbit_coupling_included": true, "bare_ionisation_energy_eV": 5.27, "bare_electron_affinity_eV": 1.03}, "fit": "1 cell of Ba₂CaWO₆(110) on 1 of InN(11-20), with [1-1-1] along [0001], in 35.1 Å² and 102 atoms; the film is strained by +3.5% and −3.4% in the plane and +0.3% along its normal", "values": {"valence_offset_eV": -2.03, "conduction_offset_eV": 1.53, "work_of_separation_J_per_m2": 1.86, "shortest_distance_across_A": 2.12, "interface_dipole_eV": -2.72, "alignment": "straddling (type I), with the lower conduction edge in InN and the higher valence edge in InN"}, "standard_errors": {"work_of_separation_J_per_m2": 0.01, "valence_offset_eV": 0.15, "conduction_offset_eV": 0.15, "interface_dipole_eV": 0.7, "shortest_distance_across_A": 0.05}, "definitions": {"valence_offset_eV": "The film's valence edge less the substrate's.", "conduction_offset_eV": "The film's conduction edge less the substrate's.", "work_of_separation_J_per_m2": "The energy to part the interface into two relaxed slabs, with the film still strained.", "shortest_distance_across_A": "The shortest distance between an atom of the substrate and one of the film.", "interface_dipole_eV": "How far joining raises the film's levels against the substrate's, from where a common vacuum level puts them.", "standard_errors": "Rough allowances for tied endings, a field in a slab, charge in r²SCAN's bands or a semimetal's gap on the k-mesh. They aren't statistical, and leave out the method's own error."}, "search": ["the learned potential PET-MAD, with D3's dispersion, relaxed 32 placings of 2 pairs of endings, and has a work of separation of 1.82 J/m² for this one", "InN ends, before relaxing and in one cell of its face, in In₂N₂, In₂N₂ at 1.8 Å", "Ba₂CaWO₆ ends, before relaxing and in one cell of its face, in Ba₂O, O at 0.3 Å, CaWO₄ at 2.3 Å"], "other_endings": ["in the same DFT with Ba₂CaWO₆ ending in CaWO₄, Ba₂O at 2.1 Å, O at 2.3 Å, which ranks 0.02 J/m² behind: valence offset −1.74 eV, conduction offset +1.82 eV, dipole −1.31 eV and work of separation 1.85 J/m², with a bare ionisation energy of 6.39 eV for Ba₂CaWO₆ and W–N nearest across (its joined cell's furthest atom, of O, moved 0.80 Å)", "another pair of endings ties with the first, in this ranking or in the potential's alone, so its values could have come first"], "bonding": "shortest distance across 2.12 Å (O–In, the film's atom first); contacts within 1.17 times their covalent radii and 0.7 Å of both atoms' shortest: O–In 2.8 per nm² at 2.12 Å, Ba–N 5.7 per nm² at 2.56–2.57 Å", "structure": {"cell_A": [[5.723, 0.0, 0.0], [0.0, 6.132, 0.0], [0.0, 0.0, 56.0]], "symbols": "In In N N In In N N In In N N In In N N In In N N In In N N In In N N In In N N In In N N In In N N In In N N In In N N In In N N O Ca W O O O O Ba Ba O O Ca W O O O O Ba Ba O O Ca W O O O O Ba Ba O O Ca W O O O O Ba Ba O O Ca W O O O O Ba Ba O", "substrate_atoms": 52, "positions_from_the_learned_potential_A": [[5.6, 3.88, 7.05], [2.74, 2.25, 7.04], [3.57, 4.13, 6.8], [0.71, 2.0, 6.8], [0.01, 0.99, 8.55], [2.87, 5.14, 8.55], [3.57, 1.03, 8.59], [0.71, 5.1, 8.59], [0.0, 4.08, 10.39], [2.87, 2.05, 10.39], [3.56, 4.1, 10.35], [0.7, 2.03, 10.35], [0.01, 1.02, 12.13], [2.87, 5.11, 12.13], [3.57, 1.02, 12.13], [0.7, 5.11, 12.13], [0.01, 4.09, 13.9], [2.87, 2.04, 13.9], [3.57, 4.09, 13.9], [0.7, 2.04, 13.9], [0.01, 1.02, 15.67], [2.87, 5.11, 15.67], [3.57, 1.02, 15.67], [0.7, 5.11, 15.67], [0.01, 4.09, 17.44], [2.87, 2.04, 17.44], [3.57, 4.09, 17.44], [0.7, 2.04, 17.44], [0.01, 1.02, 19.21], [2.87, 5.11, 19.21], [3.57, 1.02, 19.21], [0.7, 5.11, 19.21], [0.01, 4.09, 20.98], [2.87, 2.04, 20.98], [3.57, 4.09, 20.98], [0.7, 2.04, 20.98], [0.01, 1.02, 22.75], [2.87, 5.11, 22.75], [3.57, 1.02, 22.75], [0.7, 5.11, 22.75], [0.01, 4.09, 24.51], [2.87, 2.03, 24.52], [3.57, 4.08, 24.49], [0.71, 2.05, 24.5], [0.01, 1.05, 26.29], [2.88, 5.07, 26.28], [3.57, 0.98, 26.28], [0.71, 5.14, 26.3], [5.67, 4.02, 27.95], [2.85, 2.0, 28.03], [3.58, 4.02, 27.98], [0.71, 2.07, 28.01], [4.58, 5.87, 49.1], [3.03, 1.48, 49.2], [0.17, 4.57, 48.82], [4.58, 3.21, 48.95], [1.49, 5.86, 49.13], [1.47, 3.2, 48.93], [0.17, 4.71, 47.02], [0.17, 1.5, 47.04], [3.03, 4.56, 47.04], [3.03, 1.35, 46.85], [1.69, 2.86, 44.99], [0.17, 4.55, 44.82], [3.03, 1.48, 44.92], [1.68, 0.12, 44.81], [4.38, 2.84, 44.98], [4.36, 0.11, 44.81], [3.02, 1.6, 42.98], [3.03, 4.54, 42.78], [0.17, 1.5, 42.82], [0.18, 4.44, 42.62], [4.55, 5.93, 40.78], [3.03, 1.49, 40.7], [0.17, 4.55, 40.7], [4.54, 3.19, 40.63], [1.52, 5.92, 40.77], [1.5, 3.18, 40.61], [0.16, 4.67, 38.77], [0.17, 1.48, 38.58], [3.03, 4.57, 38.62], [3.04, 1.37, 38.42], [1.69, 2.86, 36.58], [0.17, 4.55, 36.5], [3.03, 1.49, 36.5], [1.67, 0.13, 36.43], [4.38, 2.85, 36.57], [4.36, 0.11, 36.4], [3.02, 1.61, 34.57], [3.03, 4.54, 34.42], [0.17, 1.5, 34.46], [0.18, 4.4, 34.22], [4.54, 5.9, 32.43], [3.02, 1.5, 32.27], [0.16, 4.54, 32.32], [4.53, 3.19, 32.25], [1.48, 5.94, 32.42], [1.5, 3.18, 32.24], [0.18, 4.67, 30.33], [0.14, 1.41, 30.43], [3.02, 4.7, 30.4], [3.16, 1.27, 29.99]], "relaxed_positions_A": [[5.6, 3.88, 7.05], [2.74, 2.25, 7.04], [3.57, 4.13, 6.8], [0.71, 2.0, 6.8], [0.01, 0.99, 8.55], [2.87, 5.14, 8.55], [3.57, 1.03, 8.59], [0.71, 5.1, 8.59], [0.0, 4.08, 10.39], [2.87, 2.05, 10.39], [3.56, 4.1, 10.35], [0.7, 2.03, 10.35], [0.01, 1.02, 12.13], [2.87, 5.11, 12.13], [3.57, 1.02, 12.13], [0.7, 5.11, 12.13], [0.01, 4.09, 13.9], [2.87, 2.04, 13.9], [3.57, 4.09, 13.9], [0.7, 2.04, 13.9], [0.01, 1.02, 15.67], [2.87, 5.11, 15.67], [3.57, 1.02, 15.67], [0.7, 5.11, 15.67], [0.01, 4.09, 17.44], [2.87, 2.04, 17.44], [3.57, 4.09, 17.44], [0.7, 2.04, 17.44], [0.01, 1.02, 19.21], [2.87, 5.11, 19.21], [3.57, 1.02, 19.21], [0.7, 5.11, 19.21], [0.01, 4.09, 20.98], [2.87, 2.04, 20.98], [3.57, 4.09, 20.98], [0.7, 2.04, 20.98], [0.01, 1.02, 22.75], [2.87, 5.11, 22.75], [3.57, 1.02, 22.75], [0.7, 5.11, 22.75], [0.01, 4.09, 24.51], [2.88, 2.03, 24.53], [3.57, 4.07, 24.49], [0.71, 2.05, 24.51], [0.01, 1.04, 26.29], [2.88, 5.07, 26.29], [3.57, 0.97, 26.29], [0.72, 5.13, 26.3], [5.66, 4.01, 27.93], [2.84, 2.0, 28.03], [3.57, 4.01, 27.99], [0.71, 2.06, 28.02], [4.57, 5.88, 49.11], [3.02, 1.49, 49.21], [0.16, 4.58, 48.83], [4.58, 3.21, 48.96], [1.48, 5.87, 49.14], [1.46, 3.2, 48.94], [0.17, 4.72, 47.03], [0.16, 1.5, 47.05], [3.02, 4.57, 47.05], [3.02, 1.36, 46.86], [1.68, 2.86, 45.0], [0.16, 4.56, 44.82], [3.02, 1.49, 44.93], [1.67, 0.13, 44.82], [4.37, 2.85, 44.99], [4.36, 0.12, 44.82], [3.01, 1.61, 42.98], [3.02, 4.55, 42.79], [0.16, 1.51, 42.83], [0.17, 4.44, 42.63], [4.55, 5.94, 40.79], [3.02, 1.49, 40.71], [0.16, 4.56, 40.71], [4.53, 3.2, 40.64], [1.51, 5.92, 40.78], [1.5, 3.18, 40.61], [0.15, 4.68, 38.78], [0.16, 1.48, 38.58], [3.02, 4.57, 38.62], [3.04, 1.38, 38.43], [1.68, 2.87, 36.59], [0.16, 4.56, 36.5], [3.02, 1.5, 36.5], [1.67, 0.14, 36.44], [4.37, 2.86, 36.57], [4.36, 0.12, 36.41], [3.01, 1.62, 34.59], [3.02, 4.55, 34.41], [0.16, 1.51, 34.45], [0.18, 4.4, 34.24], [4.53, 5.91, 32.46], [3.02, 1.5, 32.27], [0.15, 4.54, 32.33], [4.53, 3.2, 32.26], [1.47, 5.95, 32.44], [1.49, 3.19, 32.25], [0.18, 4.68, 30.36], [0.13, 1.42, 30.43], [3.01, 4.71, 30.4], [3.16, 1.27, 30.0]], "largest_force_eV_per_A": 0.038}, "notes_on_the_results": {"warnings": ["r²SCAN all but closes InN's gap, so its edges are less sure."]}, "run_times": ["structure search with the learned potential PET-MAD and D3 (102 atoms): 265 s on 16 vCPUs (AMD EPYC).", "r²SCAN+rVV10 potentials and edges of a bulk crystal in our DFT code, 2 runs (4 to 10 atoms): 4 to 16 s each on 16 vCPUs (AMD EPYC, Intel Xeon).", "HSE06 band edges of a bulk crystal in our DFT code, 2 runs (4 to 10 atoms): 6 to 11 s each on 16 vCPUs (AMD EPYC).", "r²SCAN+rVV10 relaxation of a slab in our DFT code, 5 runs (50 to 102 atoms): 44 to 452 s each on 16 vCPUs (AMD EPYC, Intel Xeon).", "r²SCAN+rVV10 single point of a slab in our DFT code, 5 runs (50 to 102 atoms): 24 to 116 s each on 16 vCPUs (AMD EPYC)."]}